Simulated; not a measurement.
{"formula": "Sc2RhSi3", "space_group": "P6_3/mmc", "property": "Bader charges", "method": {"name": "r²SCAN, with Bader's analysis of the density", "program": "our DFT code", "known_error": "In our tests on over 100 crystals, our DFT code's and VASP's mean charges of an element differed by 0.01 e in the median, and by about 0.3 e at most, in perchlorates, where our DFT code's match a calculation with all the electrons."}, "notes": ["Sites are numbered by element in the order of the structure's list, and are given only where an element's atoms differ by 0.05 e or more.", "A Bader charge is not an oxidation state: in a salt it's usually smaller, and in an alloy it also counts how the atoms share the space.", "Our own script averages the atoms' charges, and gives any maximum of the density on a bond between two like atoms of a non-metal or metalloid to those atoms.", "Electrons between the atoms, as in an electride, count as an atom's unless the density has a maximum there."], "structure": {"cell": {"a": 7.966, "c": 7.317}, "sites": [["Sc", "2b", 0, 0, 0.25], ["Sc", "6h", 0.4871, 0.9742, 0.25], ["Rh", "4f", "1/3", "2/3", 0.5427], ["Si", "12k", 0.1673, 0.3346, 0.5042]], "relaxed_in": "r²SCAN", "starting_structure": "a guess, made by putting other elements into another crystal's structure, and relaxing or resizing it with learned potentials"}, "values": {"mean_charges_e": {"Sc": 1.61, "Rh": -1.63, "Si": -0.53}, "charges_of_unlike_sites_e": {"Sc1": 1.54, "Sc2": 1.63}, "mean_basin_volumes_Å3": {"Sc": 11.0, "Rh": 22.6, "Si": 18.6}}, "ground_state": {"method": "r²SCAN", "program": "our DFT code", "energy_above_hull_meV_per_atom": 43, "magnetic_order": "none"}, "run_times": {"this_property": ["Our DFT code, r²SCAN single point with Bader charges (24 atoms, 7×7×7 k-mesh): 19 s on 16 vCPUs (AMD EPYC)."]}}